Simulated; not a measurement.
{"series": "Adsorption of AlMe2Cl on fluorinated SiO₂, beyond DFT", "what_changes": "its form and face", "about": "These values are gathered from the members' own records, and the series may have further members that aren't given here. A pair of members is compared in the methods that have both. The methods disagree on it if two put it in opposite orders, each by more than any stated margin, and it's otherwise too close to tell if one is within that margin. Signs are counted likewise. A percentage is null where the mean size is within the margin. Agreement between methods doesn't show that they're right.", "quantities": [{"quantity": "adsorption energy, in eV", "methods_and_checks": ["Plane-wave PAW DFT, with one adsorbate in a periodic slab's cell. A learned potential proposed the poses, r²SCAN+rVV10 relaxed the best, and the other functionals took its lowest structure, which they relaxed again on metals and left as it was elsewhere, so another form may be lower in them. Each value is for the lowest structure found in which the adsorbate stays whole, counted from the clean slab and the free adsorbate, and is negative for binding. A member that reacted in every start, or in effect in its lowest structure, is missing. Reactions weren't searched for and no barrier was calculated, so a member with no remark on a lower product may be only metastable too. Members can also differ in their cell, as each one's coverage shows, and unlike surfaces in their slab's thickness and in how fully they're ended. The methods beyond DFT are single points on r²SCAN+rVV10's structures. The RPA takes the whole slab and PBEsol's orbitals, and rSE adds renormalised single excitations. A CCSD(T)-corrected value is RPA+rSE's on the slab, or failing that r²SCAN+rVV10's, plus CCSD(T)'s difference from it on a capped cluster."], "members": [{"member": "α-quartz SiO₂(0001) with 9.7 F per nm²", "note": "0.7 per nm²; Al bonded to the surface's F at 2.11 Å; counted from the monomer, though its vapour can be largely dimers; the search also met a lower product of a reaction, at -1.32 eV in r²SCAN+rVV10; in r²SCAN+rVV10 its class is unchecked against measurements; in CCSD(T) its class is unchecked against measurements", "CCSD(T)-corrected": -0.47, "RPA+rSE": -0.47, "RPA": -0.37, "r²SCAN+rVV10": -0.56, "rev-vdW-DF2": -0.42, "RPBE-D3": -0.36, "HSE06-D3": -0.55, "ωB97M-V": -0.55}, {"member": "α-cristobalite SiO₂(101) with 4.9 F per nm²", "note": "0.6 per nm²; Al bonded to the surface's F at 2.12 Å; counted from the monomer, though its vapour can be largely dimers; in r²SCAN+rVV10 its class is unchecked against measurements; in CCSD(T) its class is unchecked against measurements", "CCSD(T)-corrected": -0.54, "RPA+rSE": -0.56, "RPA": -0.44, "r²SCAN+rVV10": -0.64, "rev-vdW-DF2": -0.49, "RPBE-D3": -0.44, "HSE06-D3": -0.65, "ωB97M-V": -0.64}, {"member": "amorphous SiO₂ with 4.1 F per nm²", "note": "0.7 per nm²; Al bonded to the surface's F at 2.13 Å, reaching below the outermost atoms; counted from a metastable form of the clean slab; counted from the monomer, though its vapour can be largely dimers; the search also met a lower product of a reaction, at -2.08 eV in r²SCAN+rVV10; in r²SCAN+rVV10 its class is unchecked against measurements; in CCSD(T) its class is unchecked against measurements", "CCSD(T)-corrected": -0.6, "RPA+rSE": -0.62, "RPA": -0.49, "r²SCAN+rVV10": -0.71, "rev-vdW-DF2": -0.55, "RPBE-D3": -0.48, "HSE06-D3": -0.73, "ωB97M-V": -0.73}], "agreement": {"margin": 0.05, "all methods": {"on_each_member's_sign": {"agree": 3, "disagree": 0}, "on_each_pair's_order": {"agree": 2, "disagree": 0, "too_close_to_tell": 1}}, "RPA+rSE against CCSD(T)-corrected": {"on_each_member's_sign": {"agree": 3, "disagree": 0}, "on_each_pair's_order": {"agree": 3, "disagree": 0}, "mean_difference": -0.0133, "mean_absolute_difference_as_percent_of_the_mean_size": 2.5, "mean_absolute_difference_in_changes_between_members_as_percent_of_their_mean_size": 15.4}, "RPA against CCSD(T)-corrected": {"on_each_member's_sign": {"agree": 3, "disagree": 0}, "on_each_pair's_order": {"agree": 2, "disagree": 0, "too_close_to_tell": 1}, "mean_difference": 0.103, "mean_absolute_difference_as_percent_of_the_mean_size": 19.3, "mean_absolute_difference_in_changes_between_members_as_percent_of_their_mean_size": 7.7}, "r²SCAN+rVV10 against CCSD(T)-corrected": {"on_each_member's_sign": {"agree": 3, "disagree": 0}, "on_each_pair's_order": {"agree": 3, "disagree": 0}, "mean_difference": -0.1, "mean_absolute_difference_as_percent_of_the_mean_size": 18.6, "mean_absolute_difference_in_changes_between_members_as_percent_of_their_mean_size": 15.4}, "rev-vdW-DF2 against CCSD(T)-corrected": {"on_each_member's_sign": {"agree": 3, "disagree": 0}, "on_each_pair's_order": {"agree": 3, "disagree": 0}, "mean_difference": 0.05, "mean_absolute_difference_as_percent_of_the_mean_size": 9.3, "mean_absolute_difference_in_changes_between_members_as_percent_of_their_mean_size": 0.0}, "RPBE-D3 against CCSD(T)-corrected": {"on_each_member's_sign": {"agree": 3, "disagree": 0}, "on_each_pair's_order": {"agree": 2, "disagree": 0, "too_close_to_tell": 1}, "mean_difference": 0.11, "mean_absolute_difference_as_percent_of_the_mean_size": 20.5, "mean_absolute_difference_in_changes_between_members_as_percent_of_their_mean_size": 15.4}, "HSE06-D3 against CCSD(T)-corrected": {"on_each_member's_sign": {"agree": 3, "disagree": 0}, "on_each_pair's_order": {"agree": 3, "disagree": 0}, "mean_difference": -0.107, "mean_absolute_difference_as_percent_of_the_mean_size": 19.9, "mean_absolute_difference_in_changes_between_members_as_percent_of_their_mean_size": 38.5}, "ωB97M-V against CCSD(T)-corrected": {"on_each_member's_sign": {"agree": 3, "disagree": 0}, "on_each_pair's_order": {"agree": 3, "disagree": 0}, "mean_difference": -0.103, "mean_absolute_difference_as_percent_of_the_mean_size": 19.3, "mean_absolute_difference_in_changes_between_members_as_percent_of_their_mean_size": 38.5}}}]}